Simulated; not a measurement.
{"formula": "Cd4Al6O12Se", "space_group": "I-43m", "property": "effective masses", "method": {"name": "r²SCAN without spin–orbit coupling or phonons, as the bare bands' conductivity masses, averaged over each edge's carriers at 300 K", "program": "The DFT code and BoltzTraP2 26.3.1", "known_error": "We have no test on bands as narrow as its holes', whose masses depend strongly on the functional, and whose real carriers often hop as small polarons, while in our tests the electrons' masses of 12 semiconductors were 8% off HSE06's."}, "notes": ["The distance to the next band is the least at one k-point, among the states within 0.1 eV of the edge.", "The remaining notes are on the crystal's structure and ground state.", "The gap in r²SCAN is typically 20 to 30% too narrow, by our tests."], "structure": {"cell": {"a": 8.896}, "sites": [["Cd", "8c", 0.1713, 0.1713, 0.1713], ["Al", "12d", 0.25, 0.5, 0], ["O", "24g", 0.1416, 0.1416, 0.4157], ["Se", "2a", 0, 0, 0]], "relaxed_in": "r²SCAN", "starting_structure": "a guess, made by putting other elements into another crystal's structure, and relaxing or resizing it with learned potentials"}, "values": {"electron_mass_mₑ": 0.39, "electron_density_of_states_mass_mₑ": 0.38, "effective_density_of_conduction_states_at_300_K_per_cm3": 5.8e+18, "conduction_bottom_at": "Γ", "distance_to_the_next_conduction_band_eV": 2.81, "hole_mass_mₑ": 22, "hole_density_of_states_mass_mₑ": 32, "effective_density_of_valence_states_at_300_K_per_cm3": 4.6e+21, "valence_top_at": "P", "distance_to_the_next_valence_band_eV": 0.0}, "ground_state": {"method": "r²SCAN", "program": "dft", "energy_above_hull_meV_per_atom": 0, "magnetic_order": "none"}, "notes_on_the_results": {"notes": ["Three bands meet at the valence top, to within 5 meV."]}, "run_times": {"this_property": ["r²SCAN single point with band energies, 2 runs (23 atoms, 3×3×3 k-mesh): 19 s (bands at 8 k-points) and 32 s (bands at 16 k-points) on 4 vCPUs (Intel Xeon).", "r²SCAN single point with band energies, 4 runs (23 atoms, 3×3×3 k-mesh): from 13 s (bands at 29 k-points) to 76 s (bands at 320 k-points) on 16 vCPUs (Intel Xeon), summing to 3.8 min.", "BoltzTraP2, band interpolation and Boltzmann transport (23 atoms, 10 bands, 108 irreducible k-points): 8 s on 4 vCPUs (Intel Xeon).", "Together these used 65 vCPU-minutes."]}}